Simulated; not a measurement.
{"subject": "Diffusion of Ga along the Σ7 (321)[-111] symmetric tilt boundary of Al (fcc)", "series": ["Solutes and the host's own atoms diffusing along the Σ7 (321)[-111] symmetric tilt boundary of Al (fcc), in which the moving element changes", "Diffusion of Ga along grain boundaries of Al (fcc), in which the boundary changes", "Diffusion of Ga along the Σ7 (321)[-111] symmetric tilt boundary of metals, in which the host changes"], "method": "Plane-wave PAW r²SCAN, at a cutoff of 360 eV, with no spin–orbit coupling, zero-point energy, tunnelling or entropy. The periodic cell has 208 sites and one defect, 10.2 Å from its images. Its size is fixed, as are the atoms at its second boundary, 14.3 Å away. The perfect crystal's cell has 108 sites, and meshes that are about as dense. A learned potential proposed the defect's forms and the hops between them, some of several atoms at once, within about 4.5 Å of the boundary. An optimiser of ours then relaxed on r²SCAN's forces the forms that might be lowest, and the forms and saddles of the lowest routes, aiming at 0.03 eV/Å, on 4 k-points and with a Gaussian smearing of 0.25 eV. Those runs had no spin. It passed by those of the host's hops that the potential, corrected by the case's DFT results, put about 0.3 eV or more under their route's top. Hops in which atoms pass from site to site in a ring round the cell were left out. Each relaxed hop was traced from end to end, in steps that move no atom by more than about 1 Å, so a short one may have no points but its ends and its top. No frequencies were calculated. Each energy is a single point on 17 k-points, with a search for lower electronic states, extrapolated from a smearing of 0.15 eV. There the program solves a few k-points and interpolates to the rest, and the search's trials take a coarser mesh. The other methods are such single points on r²SCAN's deciding structures, on 17 k-points, scaled to their own volume of Al: PBEsol (300 eV, lengths × 1.0048) and RPBE (300 eV, lengths × 1.0177). Lengths, charges and moments are r²SCAN's. A route is a chain of hops that carries Ga on without end, at least partly along the named direction, and its migration barrier is its highest point over that defect's lowest form. A guest and its vacancy or extra atom travel together, within about half the cell's width, so routes on which they part are left out. Each activation energy counts from the lowest state in its own cell, so where the boundary binds the mover it can have a higher one than the crystal and still carry more. An activation energy adds the cost of forming that defect from the lowest state of Ga in the same cell, with the host's atoms taken from or given to the perfect crystal.", "known_errors": "In random cases without a gap, a second search, twice as hard and on another potential, changed the easiest direction's value by 0.03 eV on average (2% of the mean value), and by over 0.1 eV in 4 of 32, and the other direction's by 0.02 eV on average (1% of the mean value), and by over 0.1 eV in 3 of 32. In tests, mostly of metals' grain boundaries, a new search in a cell of about twice the area changed the easiest direction's value by 0.15 eV on average (8% of the mean value), and by over 0.1 eV in 7 of 12, and the other direction's by 0.13 eV on average (6% of the mean value), and by over 0.1 eV in 3 of 11. One ordered boundary or interface at 0 K isn't a real one, which is more disordered and has many routes.", "lab_check": "This sort missed its lab check, of activation energies in metals. Differences between guests in one metal were off by 0.41 eV, or 148% of their measured size. Differences between metals' self-diffusion were off by 0.50 eV, or 54% of their measured size. Most guests' measurements are of the triple product, which includes segregation, and were compared with the route's top over the guest in the perfect crystal. The median of three of our higher-energy boundaries stood for a polycrystal. Each was taken in its easiest direction, though a real polycrystal needs the harder ones too.", "clean_boundary": {"method": "r²SCAN", "crystal": "fcc", "sigma": 7, "disorientation_deg": 38.21, "energy_J_m2": 0.642, "excess_volume_A": 0.44, "work_of_separation_J_m2": 1.57, "roomiest_hole_radius_A": 2.24, "roomiest_hole_radius_in_the_bulk_A": 2.0, "repeat_in_coincidence_cells": 1, "found_by": "A search of 1,942 trials on interatomic potentials, ranked by the learned PET-MAD, varied the grains' slide, the boundary's number of atoms and its repeat, at the crystal's composition. r²SCAN relaxed the lowest candidates, and this is the lowest of those that ended soundly, or the simplest that ties with it."}, "doubts": ["Some of these results are doubtful; see the notes after them."], "in_the_perfect_crystal": [{"defect": "Ga on a site", "searched": {"PET-MAD": {"starts": 5, "forms": 1}, "r²SCAN": {"forms": 1}}, "forms": [{"form": "A", "Ga": {"neighbours_A": {"Al": [2.83, 2.83, 2.83, 2.83, 2.83, 2.83, 2.83, 2.83, 2.83, 2.83, 2.83, 2.84]}, "next_atom_beyond_those_A": 3.99, "Voronoi_volume_A3": 16.1, "from_the_nearest_Al_site_A": 0.0}, "over_the_lowest_form_eV": {"r²SCAN": 0.0}}], "lowest_form_over_the_lowest_state_of_Ga_here_eV": {"r²SCAN": 0.0, "PBEsol": 0.0, "RPBE": 0.0}}, {"defect": "Ga in place of Al, with one Al vacancy", "searched": {"PET-MAD": {"starts": 20, "forms": 8, "paths": 22}, "r²SCAN": {"forms": 4, "paths": 3, "further_tops_looked_at": 3}}, "forms": [{"form": "A", "Ga": {"neighbours_A": {"Al": [2.76, 2.76, 2.77, 2.77, 2.83, 2.84, 2.87, 2.87, 2.87, 2.87, 2.9]}, "next_atom_beyond_those_A": 3.9, "Voronoi_volume_A3": 17.3, "from_the_nearest_Al_site_A": 0.1}, "emptiest_Al_site_before_it_was_emptied": {"neighbours_A": {"Al": [2.82, 2.82, 2.82, 2.82, 2.82, 2.82, 2.82, 2.82, 2.82, 2.82, 2.82, 2.82]}, "next_atom_beyond_those_A": 3.99, "Voronoi_volume_A3": 15.9}, "nearest_atom_to_that_site_now_A": 2.73, "Ga_to_that_A": 2.73, "over_the_lowest_form_eV": {"r²SCAN": 0.0}}, {"form": "B", "Ga": {"neighbours_A": {"Al": [2.83, 2.83, 2.83, 2.83, 2.83, 2.83, 2.83, 2.83, 2.85, 2.85, 2.85, 2.85]}, "next_atom_beyond_those_A": 3.99, "Voronoi_volume_A3": 16.2, "from_the_nearest_Al_site_A": 0.0}, "emptiest_Al_site_before_it_was_emptied": {"neighbours_A": {"Al": [2.82, 2.82, 2.82, 2.82, 2.82, 2.82, 2.82, 2.82, 2.82, 2.82, 2.82, 2.82]}, "next_atom_beyond_those_A": 3.99, "Voronoi_volume_A3": 15.9}, "nearest_atom_to_that_site_now_A": 2.78, "Ga_to_that_A": 8.47, "over_the_lowest_form_eV": {"r²SCAN": 0.09}}, {"form": "C", "Ga": {"neighbours_A": {"Al": [2.82, 2.83, 2.83, 2.83, 2.83, 2.83, 2.83, 2.83, 2.84, 2.84, 2.85, 2.86]}, "next_atom_beyond_those_A": 3.99, "Voronoi_volume_A3": 16.1, "from_the_nearest_Al_site_A": 0.0}, "emptiest_Al_site_before_it_was_emptied": {"neighbours_A": {"Al": [2.82, 2.82, 2.82, 2.82, 2.82, 2.82, 2.82, 2.82, 2.82, 2.82, 2.82, 2.82]}, "next_atom_beyond_those_A": 3.99, "Voronoi_volume_A3": 15.9}, "nearest_atom_to_that_site_now_A": 2.77, "Ga_to_that_A": 4.89, "over_the_lowest_form_eV": {"r²SCAN": 0.09}}], "lowest_form_over_the_lowest_state_of_Ga_here_eV": {"r²SCAN": 0.64, "PBEsol": 0.69, "RPBE": 0.56}, "main_hops": [{"hop": 1, "between_forms": ["A", "A"], "atoms_that_move_A": [["Ga", 2.63]], "Ga_at_the_top": {"neighbours_A": {"Al": [2.56, 2.56, 2.56, 2.56]}, "next_atom_beyond_those_A": 3.09, "Voronoi_volume_A3": 19.9}, "top_over_its_two_ends_eV": {"r²SCAN": [0.45, 0.45]}, "top_over_the_lowest_form_eV": {"r²SCAN": 0.45}}, {"hop": 2, "between_forms": ["A", "C"], "atoms_that_move_A": [["Al", 2.72]], "Al_at_the_top": {"neighbours_A": {"Al": [2.58, 2.58, 2.59, 2.59, 3.04, 3.05, 3.07, 3.07]}, "next_atom_beyond_those_A": 3.68, "Voronoi_volume_A3": 19.9}, "top_over_its_two_ends_eV": {"r²SCAN": [0.78, 0.68]}, "top_over_the_lowest_form_eV": {"r²SCAN": 0.78}}], "lowest_route_in_any_direction": {"hops_in_a_repeat": 7, "repeat_A": 2.83, "highest_hop": 2, "migration_barrier_eV": {"r²SCAN": 0.78, "PBEsol": 0.63, "RPBE": 0.61}}}, {"defect": "Ga as an interstitial, or on a site beside an interstitial Al atom", "not_calculated": "The learned potential put this defect's forms, and any routes that it found, over 1 eV above another's."}], "at_the_boundary": [{"defect": "Ga on a site", "searched": {"PET-MAD": {"starts": 32, "forms": 16}, "r²SCAN": {"forms": 4}}, "forms": [{"form": "A", "Ga": {"height_A": 0.52, "neighbours_A": {"Al": [2.59, 2.65, 2.68, 2.7, 2.7, 2.71, 2.77, 2.82, 3.07, 3.24]}, "next_atom_beyond_those_A": 3.7, "Voronoi_volume_A3": 16.4, "from_the_nearest_Al_site_A": 0.04}, "over_the_lowest_form_eV": {"r²SCAN": 0.0}}, {"form": "B", "Ga": {"height_A": 1.18, "neighbours_A": {"Al": [2.67, 2.69, 2.7, 2.74, 2.74, 2.78, 2.92, 2.94, 2.99, 3.22]}, "next_atom_beyond_those_A": 3.51, "Voronoi_volume_A3": 17.6, "from_the_nearest_Al_site_A": 0.14}, "over_the_lowest_form_eV": {"r²SCAN": 0.06}}, {"form": "C", "Ga": {"height_A": 0.72, "neighbours_A": {"Al": [2.67, 2.7, 2.71, 2.72, 2.76, 2.81, 2.84, 2.84, 3.04, 3.1, 3.33]}, "next_atom_beyond_those_A": 3.88, "Voronoi_volume_A3": 17.0, "from_the_nearest_Al_site_A": 0.07}, "over_the_lowest_form_eV": {"r²SCAN": 0.08}}], "lowest_form_over_the_lowest_state_of_Ga_here_eV": {"r²SCAN": 0.0, "PBEsol": 0.0, "RPBE": 0.0}}, {"defect": "Ga in place of Al, with one Al vacancy", "searched": {"PET-MAD": {"starts": 292, "forms": 272, "paths": 631}, "r²SCAN": {"forms": 20, "paths": 11, "further_tops_looked_at": 4}}, "forms": [{"form": "A", "Ga": {"height_A": 0.74, "neighbours_A": {"Al": [2.62, 2.69, 2.69, 2.7, 2.71, 2.78, 2.79, 2.8, 3.13, 3.31]}, "next_atom_beyond_those_A": 3.8, "Voronoi_volume_A3": 17.0, "from_the_nearest_Al_site_A": 0.06}, "emptiest_Al_site_before_it_was_emptied": {"height_A": 0.5, "neighbours_A": {"Al": [2.61, 2.67, 2.68, 2.7, 2.72, 2.72, 2.79, 2.8, 2.97, 3.15]}, "next_atom_beyond_those_A": 3.73, "Voronoi_volume_A3": 16.3}, "nearest_atom_to_that_site_now_A": 2.3, "Ga_to_that_A": 3.02, "over_the_lowest_form_eV": {"r²SCAN": 0.0}}, {"form": "B", "Ga": {"height_A": 0.53, "neighbours_A": {"Al": [2.58, 2.63, 2.67, 2.69, 2.7, 2.72, 2.74, 2.83, 3.05, 3.27]}, "next_atom_beyond_those_A": 3.66, "Voronoi_volume_A3": 16.2, "from_the_nearest_Al_site_A": 0.05}, "emptiest_Al_site_before_it_was_emptied": {"height_A": 0.5, "neighbours_A": {"Al": [2.61, 2.67, 2.68, 2.7, 2.72, 2.72, 2.79, 2.8, 2.97, 3.15]}, "next_atom_beyond_those_A": 3.73, "Voronoi_volume_A3": 16.3}, "nearest_atom_to_that_site_now_A": 2.32, "Ga_to_that_A": 4.9, "over_the_lowest_form_eV": {"r²SCAN": 0.01}}, {"form": "C", "Ga": {"height_A": 1.52, "neighbours_A": {"Al": [2.73, 2.78, 2.79, 2.8, 2.81, 2.86, 2.87, 2.91, 2.95, 3.06]}, "next_atom_beyond_those_A": 3.76, "Voronoi_volume_A3": 18.7, "from_the_nearest_Al_site_A": 0.35}, "emptiest_Al_site_before_it_was_emptied": {"height_A": 0.5, "neighbours_A": {"Al": [2.61, 2.67, 2.68, 2.7, 2.72, 2.72, 2.79, 2.8, 2.97, 3.15]}, "next_atom_beyond_those_A": 3.73, "Voronoi_volume_A3": 16.3}, "nearest_atom_to_that_site_now_A": 2.26, "Ga_to_that_A": 2.26, "over_the_lowest_form_eV": {"r²SCAN": 0.07}}, {"form": "D", "Ga": {"height_A": 0.75, "neighbours_A": {"Al": [2.64, 2.66, 2.76, 2.77, 2.79, 2.82, 2.86, 2.95, 3.19, 3.31]}, "next_atom_beyond_those_A": 3.71, "Voronoi_volume_A3": 18.9, "from_the_nearest_Al_site_A": 0.19}, "emptiest_Al_site_before_it_was_emptied": {"height_A": 1.19, "neighbours_A": {"Al": [2.68, 2.73, 2.73, 2.76, 2.77, 2.79, 2.88, 2.88, 2.93, 3.09, 3.35]}, "next_atom_beyond_those_A": 3.65, "Voronoi_volume_A3": 17.3}, "nearest_atom_to_that_site_now_A": 2.44, "Ga_to_that_A": 2.54, "over_the_lowest_form_eV": {"r²SCAN": 0.15}}, {"form": "E", "Ga": {"height_A": 2.76, "neighbours_A": {"Al": [2.68, 2.7, 2.73, 2.83, 2.84, 2.84, 2.86, 2.88, 2.89, 2.9]}, "next_atom_beyond_those_A": 3.8, "Voronoi_volume_A3": 17.9, "from_the_nearest_Al_site_A": 0.15}, "emptiest_Al_site_before_it_was_emptied": {"height_A": 0.7, "neighbours_A": {"Al": [2.67, 2.73, 2.73, 2.73, 2.76, 2.82, 2.82, 2.84, 2.97, 2.98, 3.22]}, "next_atom_beyond_those_A": 3.88, "Voronoi_volume_A3": 16.9}, "nearest_atom_to_that_site_now_A": 2.3, "Ga_to_that_A": 2.69, "over_the_lowest_form_eV": {"r²SCAN": 0.32}}, {"form": "F", "Ga": {"height_A": 0.79, "neighbours_A": {"Al": [2.65, 2.68, 2.71, 2.73, 2.75, 2.76, 2.86, 3.07, 3.17, 3.29]}, "next_atom_beyond_those_A": 3.79, "Voronoi_volume_A3": 18.7, "from_the_nearest_Al_site_A": 0.16}, "emptiest_Al_site_before_it_was_emptied": {"height_A": 2.81, "neighbours_A": {"Al": [2.75, 2.76, 2.79, 2.8, 2.81, 2.82, 2.83, 2.83, 2.83, 2.84, 2.92]}, "next_atom_beyond_those_A": 3.98, "Voronoi_volume_A3": 16.7}, "nearest_atom_to_that_site_now_A": 2.64, "Ga_to_that_A": 2.64, "over_the_lowest_form_eV": {"r²SCAN": 0.4}}], "lowest_form_over_the_lowest_state_of_Ga_here_eV": {"r²SCAN": 0.33, "PBEsol": 0.35, "RPBE": 0.31}, "main_hops": [{"hop": 1, "between_forms": ["one that isn't listed", "one that isn't listed"], "atoms_that_move_A": [["Al", 2.57]], "Al_at_the_top": {"height_A": 1.81, "neighbours_A": {"Al": [2.64, 2.66, 2.67, 2.7, 2.84, 3.02, 3.07, 3.17]}, "next_atom_beyond_those_A": 3.46, "Voronoi_volume_A3": 19.7}, "top_over_the_lowest_form_eV": {"r²SCAN": 0.53}}, {"hop": 2, "between_forms": ["F", "E"], "atoms_that_move_A": [["Ga", 2.56]], "Ga_at_the_top": {"height_A": 1.33, "neighbours_A": {"Al": [2.55, 2.62, 2.7, 2.81, 2.83, 2.96]}, "next_atom_beyond_those_A": 3.31, "Voronoi_volume_A3": 20.1}, "top_over_its_two_ends_eV": {"r²SCAN": [0.18, 0.26]}, "top_over_the_lowest_form_eV": {"r²SCAN": 0.58}}, {"hop": 3, "between_forms": ["D", "F"], "atoms_that_move_A": [["Al", 2.69]], "Al_at_the_top": {"height_A": 1.49, "neighbours_A": {"Ga": [2.58], "Al": [2.65, 2.77, 2.84, 2.86, 2.88]}, "next_atom_beyond_those_A": 3.2, "Voronoi_volume_A3": 20.9}, "top_over_its_two_ends_eV": {"r²SCAN": [0.43, 0.19]}, "top_over_the_lowest_form_eV": {"r²SCAN": 0.58}}], "lowest_route_along_[-111]": {"hops_in_a_repeat": 12, "repeat_A": {"[-111]": 2.31, "[1-45]": 4.31}, "highest_hop": 3, "migration_barrier_eV": {"r²SCAN": 0.58, "PBEsol": 0.54, "RPBE": 0.46}}, "lowest_route_along_[1-45]": {"hops_in_a_repeat": 12, "repeat_A": {"[-111]": 2.31, "[1-45]": 4.31}, "highest_hop": 3, "migration_barrier_eV": {"r²SCAN": 0.58, "PBEsol": 0.54, "RPBE": 0.46}}}, {"defect": "Ga as an interstitial, or on a site beside an interstitial Al atom", "searched": {"PET-MAD": {"starts": 230, "forms": 71, "paths": 769}, "r²SCAN": {"forms": 8, "paths": 4, "further_tops_looked_at": 17}}, "forms": [{"form": "A", "Ga": {"height_A": 1.85, "neighbours_A": {"Al": [2.44, 2.58, 2.59, 2.68, 2.71, 2.73, 2.79, 3.04, 3.05, 3.14]}, "next_atom_beyond_those_A": 3.61, "Voronoi_volume_A3": 16.1, "from_the_nearest_Al_site_A": 0.84}, "Al_atom_farthest_off_a_site": {"height_A": 0.57, "neighbours_A": {"Ga": [2.44], "Al": [2.62, 2.63, 2.68, 2.74, 2.76, 2.78, 2.81, 2.88, 3.01]}, "next_atom_beyond_those_A": 3.65, "Voronoi_volume_A3": 15.4, "from_the_nearest_Al_site_A": 1.67}, "Ga_to_that_A": 2.44, "host_atoms_well_off_their_sites": 1, "over_the_lowest_form_eV": {"r²SCAN": 0.0}}, {"form": "B", "Ga": {"height_A": 0.69, "neighbours_A": {"Al": [2.44, 2.56, 2.57, 2.65, 2.74, 2.76, 2.79, 2.79, 2.96, 3.08]}, "next_atom_beyond_those_A": 3.55, "Voronoi_volume_A3": 15.2, "from_the_nearest_Al_site_A": 1.77}, "over_the_lowest_form_eV": {"r²SCAN": 0.02}}, {"form": "C", "Ga": {"height_A": 0.55, "neighbours_A": {"Al": [2.61, 2.65, 2.67, 2.7, 2.72, 2.72, 2.77, 2.84, 2.97]}, "next_atom_beyond_those_A": 3.44, "Voronoi_volume_A3": 16.6, "from_the_nearest_Al_site_A": 0.1}, "Al_atom_farthest_off_a_site": {"height_A": 0.66, "neighbours_A": {"Al": [2.47, 2.58, 2.6, 2.68, 2.73, 2.74, 2.78, 2.8, 2.9, 3.03]}, "next_atom_beyond_those_A": 3.58, "Voronoi_volume_A3": 15.3, "from_the_nearest_Al_site_A": 1.75}, "Ga_to_that_A": 4.23, "host_atoms_well_off_their_sites": 1, "over_the_lowest_form_eV": {"r²SCAN": 0.05}}, {"form": "D", "Ga": {"height_A": 0.73, "neighbours_A": {"Al": [2.67, 2.72, 2.73, 2.74, 2.77, 2.78, 2.86, 2.87, 3.06, 3.08, 3.3]}, "next_atom_beyond_those_A": 3.93, "Voronoi_volume_A3": 17.3, "from_the_nearest_Al_site_A": 0.06}, "Al_atom_farthest_off_a_site": {"height_A": 0.65, "neighbours_A": {"Al": [2.47, 2.59, 2.6, 2.68, 2.72, 2.73, 2.79, 2.81, 2.87, 3.04]}, "next_atom_beyond_those_A": 3.59, "Voronoi_volume_A3": 15.3, "from_the_nearest_Al_site_A": 1.76}, "Ga_to_that_A": 6.36, "host_atoms_well_off_their_sites": 1, "over_the_lowest_form_eV": {"r²SCAN": 0.15}}, {"form": "E", "Ga": {"height_A": 0.74, "neighbours_A": {"Al": [2.61, 2.64, 2.64, 2.65, 2.75, 2.87, 2.94, 2.96, 2.96, 3.09, 3.21]}, "next_atom_beyond_those_A": 3.68, "Voronoi_volume_A3": 16.6, "from_the_nearest_Al_site_A": 0.46}, "Al_atom_farthest_off_a_site": {"height_A": 0.75, "neighbours_A": {"Al": [2.5, 2.57, 2.57, 2.68, 2.75, 2.76, 2.76, 2.99, 3.04], "Ga": [2.87]}, "next_atom_beyond_those_A": 3.3, "Voronoi_volume_A3": 15.4, "from_the_nearest_Al_site_A": 1.83}, "Ga_to_that_A": 2.87, "host_atoms_well_off_their_sites": 2, "over_the_lowest_form_eV": {"r²SCAN": 0.32}}, {"form": "F", "Ga": {"height_A": 0.75, "neighbours_A": {"Al": [2.61, 2.69, 2.69, 2.76, 2.78, 2.79, 2.83, 2.86, 3.07, 3.09, 3.37]}, "next_atom_beyond_those_A": 3.84, "Voronoi_volume_A3": 17.1, "from_the_nearest_Al_site_A": 0.06}, "Al_atom_farthest_off_a_site": {"height_A": 0.43, "neighbours_A": {"Al": [2.5, 2.54, 2.58, 2.59, 2.59, 2.65, 2.71, 2.73, 2.79]}, "next_atom_beyond_those_A": 3.23, "Voronoi_volume_A3": 14.3, "from_the_nearest_Al_site_A": 2.04}, "Ga_to_that_A": 4.74, "host_atoms_well_off_their_sites": 1, "over_the_lowest_form_eV": {"r²SCAN": 0.52}}], "lowest_form_over_the_lowest_state_of_Ga_here_eV": {"r²SCAN": 0.35, "PBEsol": 0.28, "RPBE": 0.27}, "main_hops": [{"hop": 1, "between_forms": ["D", "F"], "atoms_that_move_A": [["Al", 2.53], ["Al", 2.15]], "Al_at_the_top": {"height_A": 1.13, "neighbours_A": {"Al": [2.49, 2.49, 2.65, 2.73, 2.76, 2.77, 2.88]}, "next_atom_beyond_those_A": 3.26, "Voronoi_volume_A3": 17.7}, "top_over_its_two_ends_eV": {"r²SCAN": [0.65, 0.28]}, "top_over_the_lowest_form_eV": {"r²SCAN": 0.8}}, {"hop": 2, "between_forms": ["F", "B"], "atoms_that_move_A": [["Ga", 2.73], ["Al", 2.59], ["Al", 2.17]], "Ga_at_the_top": {"height_A": 0.6, "neighbours_A": {"Al": [2.49, 2.52, 2.62, 2.66, 2.81, 2.86, 2.88, 2.93, 3.17, 3.23]}, "next_atom_beyond_those_A": 3.74, "Voronoi_volume_A3": 16.9}, "top_over_its_two_ends_eV": {"r²SCAN": [0.32, 0.82]}, "top_over_the_lowest_form_eV": {"r²SCAN": 0.84}}, {"hop": 3, "between_forms": ["E", "D"], "atoms_that_move_A": [["Al", 2.66], ["Al", 2.51], ["Al", 2.21], ["Al", 1.27], ["Al", 0.8]], "Al_at_the_top": {"height_A": 1.82, "neighbours_A": {"Al": [2.56, 2.6, 2.62, 2.63, 2.67, 2.78, 2.94, 2.98, 3.02]}, "next_atom_beyond_those_A": 3.55, "Voronoi_volume_A3": 17.0}, "top_over_its_two_ends_eV": {"r²SCAN": [0.54, 0.71]}, "top_over_the_lowest_form_eV": {"r²SCAN": 0.86}}], "lowest_route_along_[-111]": {"hops_in_a_repeat": 5, "repeat_A": {"[-111]": 2.31, "[1-45]": 4.31}, "highest_hop": 3, "migration_barrier_eV": {"r²SCAN": 0.86, "PBEsol": 0.78, "RPBE": 0.69}}, "lowest_route_along_[1-45]": {"hops_in_a_repeat": 5, "repeat_A": {"[-111]": 2.31, "[1-45]": 4.31}, "highest_hop": 3, "migration_barrier_eV": {"r²SCAN": 0.86, "PBEsol": 0.78, "RPBE": 0.69}}}], "result": {"in the perfect crystal": {"carried_in_r²SCAN_by": "Ga in place of Al, with one Al vacancy", "activation_energy_eV": {"r²SCAN": 1.42, "PBEsol": 1.32, "RPBE": 1.17}}, "along [-111]": {"carried_in_r²SCAN_by": "Ga in place of Al, with one Al vacancy", "activation_energy_eV": {"r²SCAN": 0.91, "PBEsol": 0.89, "RPBE": 0.77}}, "along [1-45]": {"carried_in_r²SCAN_by": "Ga in place of Al, with one Al vacancy", "activation_energy_eV": {"r²SCAN": 0.91, "PBEsol": 0.89, "RPBE": 0.77}}, "segregation_energy_eV_negative_if_bound": {"r²SCAN": -0.29, "PBEsol": -0.21, "RPBE": -0.18}, "easiest_top_over_the_lowest_state_in_the_perfect_crystal_eV": {"r²SCAN": 0.63, "PBEsol": 0.69, "RPBE": 0.59}, "easiest_direction_less_the_perfect_crystal_eV": {"r²SCAN": -0.5, "PBEsol": -0.43, "RPBE": -0.4}, "agreement": "The methods agree on the sign. In r²SCAN, PBEsol and RPBE the activation energy is lower along the boundary. They span 0.10 eV, or 20% of the largest.", "with_the_segregation_energy_counted": {"about": "That difference plus the segregation energy is the change in the activation energy of the flux of Ga, while it's dilute and in equilibrium with the perfect crystal. A strongly bound one soon fills its sites, and then gains less.", "easiest_direction_less_the_perfect_crystal_eV": {"r²SCAN": -0.79, "PBEsol": -0.64, "RPBE": -0.58}, "agreement": "The methods agree on the sign. In r²SCAN, PBEsol and RPBE that flux has a lower activation energy along the boundary. They span 0.21 eV, or 27% of the largest."}, "log10_rates": {"about": "The common logarithm of (kT/h) exp(−E/kT), per second, with that activation energy as E. The prefactor is assumed, and entropies and correlation are left out, so it may be off by a few powers of ten.", "at_100_C": {"easiest direction": {"r²SCAN": 0.6, "PBEsol": 0.9, "RPBE": 2.5, "spread": 1.9}, "perfect crystal": {"r²SCAN": -6.3, "PBEsol": -4.9, "RPBE": -2.9, "spread": 3.4}}, "at_400_C": {"easiest direction": {"r²SCAN": 6.3, "PBEsol": 6.5, "RPBE": 7.4, "spread": 1.1}, "perfect crystal": {"r²SCAN": 2.5, "PBEsol": 3.3, "RPBE": 4.4, "spread": 1.9}}}}, "structures": {"of": "Ga in place of Al, with one Al vacancy, at the boundary, relaxed in r²SCAN", "cell_A": [[9.2253, -4.3147, 0.0], [9.2253, 8.6294, 0.0], [0.0, 0.0, 28.6391]], "boundary_at_z_A": 14.32, "symbols": "Al Al Al Al Al Al Al Al Al Al Al Al Al Al Al Al Al Al Al Al Al Al Al Al Al Al Al Al Al Al Al Al Al Al Al Al Al Al Al Al Al Al Al Al Al Al Al Al Al Al Al Al Al Al Al Al Al Al Al Al Al Al Al Al Al Al Al Al Al Al Al Al Al Al Al Al Al Al Al Al Al Al Al Al Al Al Al Al Al Al Al Al Al Al Al Al Al Al Al Al Al Al Al Al Al Al Al Al Al Al Al Al Al Al Al Al Al Al Al Al Al Al Al Al Al Al Al Al Al Al Al Al Al Al Al Al Al Al Al Al Al Al Al Al Al Al Al Al Al Al Al Al Al Al Al Al Al Al Al Al Al Al Al Al Al Al Al Al Al Al Al Al Al Al Al Al Al Al Al Al Al Al Al Al Al Al Al Al Al Al Al Al Al Al Al Al Al Al Al Al Al Al Al Al Al Al Ga", "lowest_form_A": [[0.85, 4.32, 0.5], [0.96, 1.6, 0.66], [-1.57, 3.04, 1.02], [3.22, 4.66, 1.96], [1.38, 3.29, 26.8], [1.42, 6.31, 27.45], [3.55, 4.68, 27.94], [7.77, 4.32, 0.5], [7.88, 1.6, 0.66], [5.35, 3.04, 1.02], [10.14, 4.66, 1.96], [8.3, 3.29, 26.8], [8.34, 6.31, 27.45], [10.47, 4.68, 27.94], [5.47, 8.63, 0.5], [5.58, 5.92, 0.66], [3.04, 7.36, 1.02], [7.83, 8.97, 1.96], [6.0, 7.6, 26.8], [6.04, 10.63, 27.45], [8.16, 8.99, 27.94], [12.38, 8.63, 0.5], [12.5, 5.92, 0.66], [9.96, 7.36, 1.02], [14.75, 8.97, 1.96], [12.91, 7.6, 26.8], [12.96, 10.63, 27.45], [15.08, 8.99, 27.94], [0.9, 6.21, 2.44], [0.89, 3.34, 3.0], [-1.38, 4.9, 3.43], [3.22, 6.48, 4.01], [3.22, 3.71, 4.59], [0.91, 5.24, 5.1], [0.91, 2.46, 5.65], [-1.38, 4.01, 6.17], [3.22, 5.55, 6.71], [0.92, 7.08, 7.27], [0.92, 4.31, 7.82], [0.92, 1.54, 8.34], [-1.37, 3.07, 8.87], [3.22, 4.61, 9.41], [0.93, 6.16, 10.0], [0.95, 3.38, 10.54], [-1.37, 4.9, 10.98], [3.23, 6.45, 11.55], [3.27, 3.75, 12.23], [1.02, 5.24, 12.72], [1.02, 2.47, 13.51], [1.31, 6.95, 14.94], [3.77, 5.55, 15.32], [-0.92, 3.98, 16.18], [1.36, 2.47, 16.57], [1.41, 5.22, 17.12], [3.65, 3.72, 17.69], [-0.92, 2.15, 18.27], [-0.93, 4.9, 18.86], [1.38, 3.38, 19.34], [1.37, 6.15, 19.87], [3.67, 4.61, 20.45], [-0.92, 3.07, 21.0], [1.38, 1.53, 21.52], [1.38, 4.3, 22.06], [1.38, 7.08, 22.6], [3.67, 5.54, 23.15], [-0.92, 4.0, 23.69], [1.38, 2.43, 24.19], [1.36, 5.23, 24.77], [3.71, 3.71, 25.27], [-0.92, 2.14, 25.82], [-0.91, 4.86, 26.57], [7.82, 6.21, 2.43], [7.81, 3.34, 3.0], [5.54, 4.9, 3.43], [10.14, 6.48, 4.02], [10.14, 3.71, 4.6], [7.83, 5.24, 5.1], [7.83, 2.45, 5.65], [5.53, 4.01, 6.17], [10.13, 5.55, 6.72], [7.84, 7.09, 7.24], [7.84, 4.31, 7.79], [7.85, 1.53, 8.33], [5.55, 3.07, 8.86], [10.14, 4.6, 9.41], [7.84, 6.18, 9.9], [7.87, 3.37, 10.49], [5.54, 4.9, 10.97], [10.14, 6.48, 11.52], [10.14, 3.72, 12.26], [7.85, 5.32, 12.49], [7.84, 2.25, 13.19], [5.68, 3.89, 13.64], [8.36, 4.29, 14.82], [8.23, 7.0, 14.96], [10.78, 5.55, 15.32], [5.98, 3.99, 16.28], [8.3, 2.38, 16.72], [8.3, 5.28, 17.3], [10.58, 3.7, 17.72], [5.98, 2.14, 18.3], [5.98, 4.91, 18.88], [8.29, 3.38, 19.38], [8.3, 6.16, 19.94], [10.59, 4.6, 20.45], [5.99, 3.07, 21.0], [8.3, 1.53, 21.52], [8.3, 4.3, 22.08], [8.3, 7.08, 22.61], [10.59, 5.54, 23.14], [6.0, 4.0, 23.7], [8.3, 2.42, 24.2], [8.28, 5.23, 24.77], [10.63, 3.71, 25.26], [6.0, 2.14, 25.82], [6.01, 4.86, 26.57], [5.51, 10.53, 2.44], [5.5, 7.66, 3.0], [3.23, 9.21, 3.43], [7.83, 10.8, 4.02], [7.83, 8.02, 4.59], [5.52, 9.55, 5.1], [5.52, 6.77, 5.64], [3.22, 8.32, 6.17], [7.83, 9.86, 6.72], [5.53, 11.4, 7.25], [5.53, 8.63, 7.79], [5.53, 5.84, 8.32], [3.23, 7.38, 8.86], [7.84, 8.93, 9.41], [5.54, 10.51, 9.9], [5.55, 7.69, 10.48], [3.2, 9.22, 10.96], [7.87, 10.77, 11.55], [7.81, 8.07, 12.26], [5.52, 9.65, 12.48], [5.5, 6.59, 13.17], [3.36, 8.25, 13.63], [6.03, 8.63, 14.81], [5.94, 11.35, 14.97], [8.42, 9.83, 15.43], [3.68, 8.28, 16.27], [5.96, 6.71, 16.72], [6.0, 9.59, 17.3], [8.27, 8.02, 17.73], [3.66, 6.44, 18.3], [3.68, 9.22, 18.89], [5.98, 7.69, 19.39], [6.0, 10.49, 19.93], [8.29, 8.93, 20.45], [3.68, 7.38, 21.0], [5.98, 5.84, 21.54], [5.99, 8.62, 22.07], [5.99, 11.4, 22.61], [8.28, 9.85, 23.14], [3.69, 8.32, 23.69], [5.99, 6.74, 24.2], [5.97, 9.55, 24.77], [8.32, 8.03, 25.27], [3.69, 6.46, 25.82], [3.7, 9.17, 26.57], [12.43, 10.53, 2.44], [12.42, 7.66, 3.0], [10.15, 9.22, 3.43], [14.75, 10.8, 4.02], [14.75, 8.02, 4.59], [12.44, 9.55, 5.1], [12.44, 6.77, 5.64], [10.14, 8.32, 6.17], [14.75, 9.86, 6.71], [12.45, 11.4, 7.25], [12.45, 8.63, 7.79], [12.44, 5.85, 8.32], [10.15, 7.4, 8.88], [14.76, 8.92, 9.41], [12.46, 10.5, 9.91], [12.46, 7.7, 10.47], [10.12, 9.27, 11.03], [14.78, 10.76, 11.52], [14.72, 8.07, 12.25], [12.44, 9.65, 12.48], [12.38, 6.62, 13.14], [10.25, 8.3, 13.63], [12.97, 8.62, 14.81], [12.76, 11.38, 14.93], [15.31, 9.94, 15.39], [10.6, 8.26, 16.27], [12.91, 6.71, 16.73], [12.91, 9.61, 17.28], [15.21, 8.04, 17.7], [10.6, 6.45, 18.32], [10.6, 9.25, 18.85], [12.91, 7.7, 19.38], [12.91, 10.49, 19.93], [15.21, 8.92, 20.45], [10.61, 7.39, 20.99], [12.91, 5.85, 21.54], [12.91, 8.62, 22.07], [12.91, 11.4, 22.61], [15.2, 9.85, 23.14], [10.61, 8.32, 23.69], [12.91, 6.74, 24.2], [12.89, 9.55, 24.77], [15.24, 8.03, 25.26], [10.61, 6.46, 25.82], [10.62, 9.17, 26.56], [-1.27, 3.9, 13.58]], "top_of_the_easiest_route_A": [[0.85, 4.32, 0.5], [0.96, 1.6, 0.66], [-1.57, 3.04, 1.02], [3.22, 4.66, 1.96], [1.38, 3.29, 26.8], [1.42, 6.31, 27.45], [3.55, 4.68, 27.94], [7.77, 4.32, 0.5], [7.88, 1.6, 0.66], [5.35, 3.04, 1.02], [10.14, 4.66, 1.96], [8.3, 3.29, 26.8], [8.34, 6.31, 27.45], [10.47, 4.68, 27.94], [5.47, 8.63, 0.5], [5.58, 5.92, 0.66], [3.04, 7.36, 1.02], [7.83, 8.97, 1.96], [6.0, 7.6, 26.8], [6.04, 10.63, 27.45], [8.16, 8.99, 27.94], [12.38, 8.63, 0.5], [12.5, 5.92, 0.66], [9.96, 7.36, 1.02], [14.75, 8.97, 1.96], [12.91, 7.6, 26.8], [12.96, 10.63, 27.45], [15.08, 8.99, 27.94], [0.9, 6.22, 2.43], [0.88, 3.35, 3.0], [-1.39, 4.91, 3.43], [3.21, 6.49, 4.01], [3.2, 3.72, 4.58], [0.89, 5.25, 5.09], [0.89, 2.47, 5.64], [-1.41, 4.02, 6.17], [3.19, 5.57, 6.7], [0.9, 7.11, 7.23], [0.89, 4.33, 7.79], [0.88, 1.56, 8.31], [-1.41, 3.09, 8.87], [3.17, 4.63, 9.4], [0.88, 6.2, 9.88], [0.85, 3.34, 10.54], [-1.45, 4.88, 10.96], [3.21, 6.52, 11.5], [3.17, 3.83, 12.3], [0.89, 5.38, 12.46], [1.37, 4.08, 14.65], [1.34, 6.92, 14.93], [3.81, 5.51, 15.37], [-0.92, 3.92, 16.24], [1.41, 2.36, 16.74], [1.42, 5.21, 17.21], [3.69, 3.68, 17.74], [-0.91, 2.1, 18.33], [-0.9, 4.87, 18.87], [1.4, 3.35, 19.39], [1.39, 6.13, 19.91], [3.69, 4.58, 20.47], [-0.91, 3.04, 21.01], [1.39, 1.51, 21.54], [1.39, 4.28, 22.08], [1.39, 7.06, 22.61], [3.68, 5.52, 23.16], [-0.91, 3.99, 23.7], [1.39, 2.41, 24.21], [1.37, 5.22, 24.78], [3.72, 3.7, 25.27], [-0.92, 2.14, 25.83], [-0.91, 4.85, 26.58], [7.81, 6.22, 2.43], [7.8, 3.35, 2.99], [5.53, 4.91, 3.43], [10.12, 6.49, 4.01], [10.12, 3.72, 4.58], [7.81, 5.25, 5.09], [7.81, 2.47, 5.63], [5.51, 4.03, 6.16], [10.11, 5.57, 6.7], [7.81, 7.12, 7.24], [7.81, 4.34, 7.76], [7.8, 1.56, 8.3], [5.5, 3.1, 8.84], [10.12, 4.63, 9.39], [7.81, 6.21, 9.89], [7.83, 3.39, 10.44], [5.48, 4.93, 10.95], [10.12, 6.49, 11.51], [10.14, 3.8, 12.26], [7.82, 5.34, 12.48], [7.78, 2.41, 13.05], [5.64, 3.96, 13.63], [8.39, 4.28, 14.82], [8.25, 6.98, 14.97], [10.8, 5.52, 15.35], [6.01, 3.94, 16.28], [8.33, 2.37, 16.74], [8.33, 5.24, 17.3], [10.6, 3.67, 17.73], [6.01, 2.11, 18.33], [6.01, 4.88, 18.89], [8.32, 3.34, 19.39], [8.32, 6.13, 19.95], [10.61, 4.57, 20.47], [6.01, 3.04, 21.01], [8.31, 1.5, 21.54], [8.31, 4.28, 22.09], [8.31, 7.06, 22.62], [10.6, 5.52, 23.16], [6.01, 3.98, 23.71], [8.31, 2.41, 24.2], [8.29, 5.22, 24.78], [10.63, 3.7, 25.27], [6.0, 2.14, 25.83], [6.01, 4.85, 26.57], [5.51, 10.53, 2.43], [5.5, 7.67, 2.99], [3.22, 9.22, 3.42], [7.82, 10.81, 4.01], [7.81, 8.03, 4.58], [5.5, 9.56, 5.09], [5.51, 6.78, 5.64], [3.21, 8.34, 6.16], [7.81, 9.88, 6.7], [5.5, 11.43, 7.23], [5.51, 8.65, 7.78], [5.5, 5.87, 8.31], [3.21, 7.42, 8.84], [7.8, 8.98, 9.42], [5.54, 10.55, 9.91], [5.54, 7.74, 10.48], [3.21, 9.25, 10.95], [8.96, 10.64, 12.83], [7.81, 8.11, 12.23], [5.62, 9.76, 12.48], [5.48, 6.62, 13.13], [3.38, 8.28, 13.61], [6.04, 8.61, 14.8], [5.97, 11.32, 14.98], [8.44, 9.79, 15.51], [3.69, 8.23, 16.27], [6.0, 6.68, 16.73], [6.02, 9.55, 17.31], [8.3, 7.98, 17.76], [3.69, 6.41, 18.31], [3.7, 9.19, 18.89], [6.0, 7.66, 19.4], [6.01, 10.45, 19.95], [8.3, 8.89, 20.47], [3.7, 7.36, 21.01], [6.0, 5.82, 21.55], [6.0, 8.59, 22.09], [6.0, 11.38, 22.62], [8.3, 9.84, 23.16], [3.7, 8.3, 23.7], [6.0, 6.72, 24.21], [5.98, 9.54, 24.78], [8.33, 8.02, 25.28], [3.69, 6.46, 25.83], [3.7, 9.17, 26.57], [12.43, 10.53, 2.43], [12.42, 7.66, 2.99], [10.14, 9.22, 3.42], [14.74, 10.81, 4.01], [14.74, 8.03, 4.58], [12.42, 9.56, 5.09], [12.42, 6.78, 5.64], [10.12, 8.34, 6.16], [14.72, 9.88, 6.7], [12.42, 11.42, 7.24], [12.42, 8.65, 7.77], [12.43, 5.87, 8.31], [10.12, 7.4, 8.83], [14.71, 8.96, 9.39], [12.4, 10.54, 9.9], [12.43, 7.73, 10.46], [10.12, 9.22, 10.93], [14.7, 10.83, 11.5], [14.62, 8.14, 12.24], [12.34, 9.75, 12.52], [12.35, 6.61, 13.12], [10.25, 8.32, 13.63], [12.96, 8.6, 14.79], [12.88, 11.3, 15.0], [15.35, 9.88, 15.45], [10.63, 8.22, 16.28], [12.94, 6.68, 16.74], [12.95, 9.55, 17.31], [15.22, 8.0, 17.74], [10.63, 6.41, 18.32], [10.62, 9.19, 18.9], [12.93, 7.66, 19.4], [12.93, 10.45, 19.95], [15.23, 8.89, 20.47], [10.63, 7.36, 21.01], [12.92, 5.82, 21.55], [12.93, 8.6, 22.09], [12.92, 11.38, 22.62], [15.22, 9.84, 23.16], [10.62, 8.3, 23.7], [12.92, 6.72, 24.21], [12.9, 9.54, 24.78], [15.25, 8.02, 25.27], [10.61, 6.45, 25.83], [10.62, 9.17, 26.57], [-1.43, 4.17, 13.62]]}, "notes_on_the_results": {"doubts": ["For Ga as an interstitial, or on a site beside an interstitial Al atom, at the boundary: its highest hop along [-111] moves 5 atoms at once, by 9.4 Å in all, in a cell only 10.2 Å wide, so its barrier may depend on that width.", "For Ga as an interstitial, or on a site beside an interstitial Al atom, at the boundary: its highest hop along [1-45] moves 5 atoms at once, by 9.4 Å in all, in a cell only 10.2 Å wide, so its barrier may depend on that width."]}, "run_times": ["search for forms and paths on the learned potential PET-MAD, 19 runs (107 to 209 atoms): 2 to 1,800 s each on 8 vCPUs (AMD EPYC, Intel Xeon).", "search for forms and paths on the learned potential PET-MAD, 2 runs (207 to 209 atoms): 4,124 to 9,700 s each on 16 vCPUs (AMD EPYC).", "r²SCAN relaxations of forms, paths and saddles in the DFT code, 46 runs (107 to 209 atoms): 46 to 1,597 s each on 8 vCPUs (AMD EPYC, AMD EPYC 9755, Intel Xeon).", "r²SCAN single point, with a search for lower electronic states, in the DFT code, 8 runs (107 to 208 atoms): 12 to 23 s each on one H200.", "PBEsol stresses of the perfect crystal, for its lattice, in the DFT code (1 atoms): 4 s on 16 vCPUs (AMD EPYC).", "PBEsol single point, with a search for lower electronic states, in the DFT code, 3 runs (107 to 208 atoms): 13 to 15 s each on one H200.", "RPBE stresses of the perfect crystal, for its lattice, in the DFT code (1 atoms): 4 s on 16 vCPUs (AMD EPYC).", "RPBE single point, with a search for lower electronic states, in the DFT code, 4 runs (107 to 208 atoms): 10 to 17 s each on one H200.", "r²SCAN single point, with a search for lower electronic states, in the DFT code, 10 runs (207 to 208 atoms): 192 to 917 s each on 16 vCPUs (AMD EPYC, AMD EPYC 9755, Intel Xeon, Intel Xeon 6975P-C).", "PBEsol single point, with a search for lower electronic states, in the DFT code, 9 runs (207 to 209 atoms): 104 to 396 s each on 16 vCPUs (AMD EPYC, Intel Xeon).", "RPBE single point, with a search for lower electronic states, in the DFT code, 9 runs (207 to 209 atoms): 112 to 406 s each on 16 vCPUs (AMD EPYC, Intel Xeon).", "r²SCAN single point, with a search for lower electronic states, in the DFT code, 10 runs (107 to 209 atoms): 13 to 30 s each on one H100.", "PBEsol single point, with a search for lower electronic states, in the DFT code (107 atoms): 11 s on one H100.", "r²SCAN single point, with a search for lower electronic states, in the DFT code (108 atoms): 119 s on 8 vCPUs (AMD EPYC).", "PBEsol single point, with a search for lower electronic states, in the DFT code (108 atoms): 39 s on 8 vCPUs (AMD EPYC).", "RPBE single point, with a search for lower electronic states, in the DFT code (108 atoms): 50 s on 8 vCPUs (AMD EPYC)."]}